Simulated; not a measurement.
{"series": "Adsorption of W(NtBu)2(NMe2)2 on metals with adsorbed O", "what_changes": "the metal, with its usual cover of O", "about": "These values are gathered from the members' own records, and the series may have further members that aren't given here. A pair of members is compared in the methods that have both. The methods disagree on it if two put it in opposite orders, each by more than any stated margin, and it's otherwise too close to tell if one is within that margin. Signs are counted likewise. A percentage is null where the mean size is within the margin. Agreement between methods doesn't show that they're right.", "quantities": [{"quantity": "adsorption energy, in eV", "methods_and_checks": ["Plane-wave PAW DFT, with one adsorbate in a periodic slab's cell. A learned potential proposed the poses, r²SCAN+rVV10 relaxed the best, and the other functionals took its lowest structure, which they relaxed again on metals and left as it was elsewhere, so another form may be lower in them. Each value is for the lowest structure found in which the adsorbate stays whole, counted from the clean slab and the free adsorbate, and is negative for binding. A member that reacted in every start, or in effect in its lowest structure, is missing. Reactions weren't searched for and no barrier was calculated, so a member with no remark on a lower product may be only metastable too. Members can also differ in their cell, as each one's coverage shows, and unlike surfaces in their slab's thickness and in how fully they're ended."], "members": [{"member": "Mo(110), with half a layer of O in threefold hollows (2×1)", "note": "0.6 per nm²; W bonded to the surface's O at 2.23 Å; its class is unchecked against measurements", "r²SCAN+rVV10": -2.45, "rev-vdW-DF2": -1.94, "vdW-DF2": -1.31}, {"member": "Ru(0001), with a quarter layer of O in hcp hollows (2×2)", "note": "0.6 per nm²; W bonded to the surface's Ru at 2.66 Å; its class is unchecked against measurements", "r²SCAN+rVV10": -3.25, "rev-vdW-DF2": -2.59, "vdW-DF2": -1.28}, {"member": "W(110), with half a layer of O in threefold hollows (2×1)", "note": "0.6 per nm²; W bonded to the surface's O at 2.25 Å; its class is unchecked against measurements", "r²SCAN+rVV10": -2.18, "rev-vdW-DF2": -1.68, "vdW-DF2": -1.03}], "agreement": {"margin": 0.05, "all methods": {"on_each_member's_sign": {"agree": 3, "disagree": 0}, "on_each_pair's_order": {"agree": 2, "disagree": 0, "too_close_to_tell": 1}}, "rev-vdW-DF2 against r²SCAN+rVV10": {"on_each_member's_sign": {"agree": 3, "disagree": 0}, "on_each_pair's_order": {"agree": 3, "disagree": 0}, "mean_difference": 0.557, "mean_absolute_difference_as_percent_of_the_mean_size": 21.2, "mean_absolute_difference_in_changes_between_members_as_percent_of_their_mean_size": 15.0}, "vdW-DF2 against r²SCAN+rVV10": {"on_each_member's_sign": {"agree": 3, "disagree": 0}, "on_each_pair's_order": {"agree": 2, "disagree": 0, "too_close_to_tell": 1}, "mean_difference": 1.42, "mean_absolute_difference_as_percent_of_the_mean_size": 54.1, "mean_absolute_difference_in_changes_between_members_as_percent_of_their_mean_size": 77.6}}}]}